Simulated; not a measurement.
{"series": "Paramagnetic pairs with Hf on a site of Ge in quartz-type GeO₂, at the charge 0", "what_changes": "its partner (a small v is a vacancy)", "about": "These values are gathered from the members' own records, and the series may have further members that aren't given here. A pair of members is compared in the methods that have both. The methods disagree on it if two put it in opposite orders, each by more than any stated margin, and it's otherwise too close to tell if one is within that margin. Signs are counted likewise. A percentage is null where the mean size is within the margin. Agreement between methods doesn't show that they're right.", "quantities": [{"quantity": "the principal hyperfine coupling of ⁷³Ge, for the shell and along the axis where it's largest in HSE06, in MHz", "methods_and_checks": ["These are calculated by DFT in VASP, in HSE06, a dielectric-dependent PBE0, r²SCAN and PBEsol, all at HSE06's static structure, with no spin–orbit coupling. Even in the hybrids, a small isotropic part can be off by tens of per cent or more for that reason, as each record's tests on radicals show. Each cell has one k-point. For the same spin density a coupling goes as 1/S. Against measured couplings, HSE06's median error in size was 7% for nuclei other than transition-metal guests' own, which passed our check, and 39% for those, which missed it: d³ and d⁵ ions were too small, and the d⁷ and d⁸ ions of Co, Ni and Cu too large."], "members": [{"member": "Al_Ge, S = 1/2", "HSE06": 7.41, "DD-PBE0": 6.17, "r²SCAN": 9.04, "PBEsol": 7.9}, {"member": "F_O, S = 1/2", "note": "never the lowest charge", "HSE06": -576.0, "DD-PBE0": -588.0, "r²SCAN": -568.0, "PBEsol": -530.0}, {"member": "H_i, S = 1/2", "note": "never the lowest charge", "HSE06": -591.0, "DD-PBE0": -604.0, "r²SCAN": -575.0, "PBEsol": -523.0}, {"member": "P_Ge, S = 1/2", "note": "never the lowest charge", "HSE06": -873.0, "DD-PBE0": -897.0, "r²SCAN": -845.0, "PBEsol": -768.0}], "agreement": {"margin": 1.0, "all methods": {"on_each_member's_sign": {"agree": 4, "disagree": 0}, "on_each_pair's_order": {"agree": 5, "disagree": 1}}, "DD-PBE0 against HSE06": {"on_each_member's_sign": {"agree": 4, "disagree": 0}, "on_each_pair's_order": {"agree": 6, "disagree": 0}, "mean_difference": -12.6, "mean_absolute_difference_as_percent_of_the_mean_size": 2.5, "mean_absolute_difference_in_changes_between_members_as_percent_of_their_mean_size": 2.6}, "r²SCAN against HSE06": {"on_each_member's_sign": {"agree": 4, "disagree": 0}, "on_each_pair's_order": {"agree": 6, "disagree": 0}, "mean_difference": 13.4, "mean_absolute_difference_as_percent_of_the_mean_size": 2.6, "mean_absolute_difference_in_changes_between_members_as_percent_of_their_mean_size": 3.3}, "PBEsol against HSE06": {"on_each_member's_sign": {"agree": 4, "disagree": 0}, "on_each_pair's_order": {"agree": 5, "disagree": 1}, "mean_difference": 54.9, "mean_absolute_difference_as_percent_of_the_mean_size": 10.7, "mean_absolute_difference_in_changes_between_members_as_percent_of_their_mean_size": 12.6}}}, {"quantity": "the principal hyperfine coupling of ¹⁷O, for the shell and along the axis where it's largest in HSE06, in MHz", "methods_and_checks": ["These are calculated by DFT in VASP, in HSE06, a dielectric-dependent PBE0, r²SCAN and PBEsol, all at HSE06's static structure, with no spin–orbit coupling. Even in the hybrids, a small isotropic part can be off by tens of per cent or more for that reason, as each record's tests on radicals show. Each cell has one k-point. For the same spin density a coupling goes as 1/S. Against measured couplings, HSE06's median error in size was 7% for nuclei other than transition-metal guests' own, which passed our check, and 39% for those, which missed it: d³ and d⁵ ions were too small, and the d⁷ and d⁸ ions of Co, Ni and Cu too large."], "members": [{"member": "Al_Ge, S = 1/2", "HSE06": -253.0, "DD-PBE0": -280.0, "r²SCAN": -260.0, "PBEsol": -174.0}, {"member": "F_O, S = 1/2", "note": "never the lowest charge", "HSE06": -114.0, "DD-PBE0": -116.0, "r²SCAN": -123.0, "PBEsol": -109.0}, {"member": "H_i, S = 1/2", "note": "never the lowest charge", "HSE06": -199.0, "DD-PBE0": -206.0, "r²SCAN": -202.0, "PBEsol": -171.0}, {"member": "P_Ge, S = 1/2", "note": "never the lowest charge", "HSE06": -151.0, "DD-PBE0": -151.0, "r²SCAN": -153.0, "PBEsol": -149.0}], "agreement": {"margin": 1.0, "all methods": {"on_each_member's_sign": {"agree": 4, "disagree": 0}, "on_each_pair's_order": {"agree": 6, "disagree": 0}}, "DD-PBE0 against HSE06": {"on_each_member's_sign": {"agree": 4, "disagree": 0}, "on_each_pair's_order": {"agree": 6, "disagree": 0}, "mean_difference": -9.0, "mean_absolute_difference_as_percent_of_the_mean_size": 5.0, "mean_absolute_difference_in_changes_between_members_as_percent_of_their_mean_size": 18.5}, "r²SCAN against HSE06": {"on_each_member's_sign": {"agree": 4, "disagree": 0}, "on_each_pair's_order": {"agree": 6, "disagree": 0}, "mean_difference": -5.25, "mean_absolute_difference_as_percent_of_the_mean_size": 2.9, "mean_absolute_difference_in_changes_between_members_as_percent_of_their_mean_size": 5.4}, "PBEsol against HSE06": {"on_each_member's_sign": {"agree": 4, "disagree": 0}, "on_each_pair's_order": {"agree": 6, "disagree": 0}, "mean_difference": 28.5, "mean_absolute_difference_as_percent_of_the_mean_size": 15.9, "mean_absolute_difference_in_changes_between_members_as_percent_of_their_mean_size": 54.6}}}]}